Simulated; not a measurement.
{"material": "I4/mmm ZrH₂(101) on Fm-3m YN(100)", "family": "metals on semiconductors and insulators", "design": {"substrate": "YN", "film": "ZrH2", "fit": 1}, "method": "One abrupt interface between two stoichiometric slabs in vacuum, at 0 K, with the film strained to the substrate. Indices are on the axes of each space group's standard setting. Each crystal was relaxed beforehand in r²SCAN+rVV10 in VASP. The learned potential PET-MAD ranked its faces and endings, and with D3 chose the arrangement, and but for magnetic metals and some other magnets set the film's thinning and inner displacements and each slab's far face, which DFT holds as they are. r²SCAN+rVV10 in our DFT code (PAW, 480 eV, dipole correction) relaxed up to 6 Å on each side of the interface, and the same atoms of each slab alone, for up to three pairs of endings. The values are those of the pair with the highest work of separation less the cost of its two cuts, which is the potential's less what the bare slabs gain in DFT. Band edges are those of the unstrained bulk crystals in HSE06, plus any spin–orbit shift from r²SCAN in VASP, lined up by the atoms' potentials in each slab's middle, and followed to the interface along any field there.", "check_against_measurements": {"summary": "The barriers were compared with published measurements on 249 pairs, whatever face was measured and with a pair's two barriers related by its measured gap, and were 0.45 eV off for electrons and 0.53 for holes (root mean square), with the largest misses on wide gaps. Their differences between two substrates under one metal beat predicting none, though for electrons only narrowly without the gaps of over 5 eV, but those between two metals on one substrate didn't: they were 0.44 eV off against 0.38, though 70% of those measured at 0.2 eV or more had the right sign. The works were compared with those of 62 pairs, mostly from liquid drops on ceramics or glass and then raised by 28% (the median by which the solid metals' calculated surface energies exceed their liquids' measured surface tensions), and were 0.76 J/m² too high on average, most of all on nitrides, SiC and diamond, and their differences were worse than predicting none (1.04 against 0.54 J/m²). The dipole is unchecked. Where two metals' barriers were calculated to differ by 0.65 eV or more, the measured difference was typically a third of that, so a ranking of metals is the calculation's, and may not hold in real contacts. The 25 electron barriers that were calculated at 0.6 eV or less, with 1.5 eV or more for holes, were 0.5 eV too low on average. About a fifth of the library was added after this comparison: most of its magnets, ordered alloys and semimetals, every crystal of over 24 atoms, and those with Pr, Nd or a noble gas. Eleven electron barriers with those metals, seven of them Cr's, were then 0.77 eV off, or 0.43 without Cr on BN, which was 2.2 eV too low. Three more were stopped unfinished.", "properties": {"electron barrier": {"bar": "missed, with an error in a change of substrate of 0.63 eV, against a bar of 0.40 and 1.31 for predicting no change", "least_change_taken_as_resolved": "0.65 eV"}, "hole barrier": {"bar": "missed, with an error in a change of substrate of 0.80 eV, against a bar of 0.40 and 1.71 for predicting no change", "least_change_taken_as_resolved": "0.8 eV"}}, "failed": {"a barrier's change between two metals on one substrate": "an error of 0.44 eV, against a bar of 0.40 and 0.38 for predicting no change", "work of separation": "an error in a change of 1.04 J/m², against a bar of 0.45 and 0.54 for predicting no change"}}, "known_limit": "Against measurements of liquid metals on crystals with a gap, this method's works of separation did worse than predicting no change. They are those of ideal, clean faces, and can be many times the measured ones, above all on diamond, SiC and nitrides. Our DFT code often warns that a k-mesh, which is shifted off Γ, lacks the crystal's symmetry. For 107 bulk crystals with that warning, the HSE06 gaps were within 0.1 eV of VASP's. Its effect on the slabs is untested.", "warnings": ["Nothing tests how far the two crystals would react in time, or whether this interface could be grown. Other faces, endings or oxygen contents can give very different values."], "caution": "Some of these results are doubtful; see the notes after them.", "substrate": {"formula": "YN", "space_group": "Fm-3m", "lattice_lengths_A": [4.887, 4.887, 4.887], "face": "(100)", "cells_in_the_ending": 1, "outer_planes_before_relaxing": "YN, YN at 2.4 Å", "on_the_relaxed_bare_face": "each element's outermost atom lies at a depth of 0.0 Å for Y and 0.0 Å for N", "hse06_gap_eV": 1.06, "r2scan_rvv10_gap_without_spin_orbit_coupling_eV": 0.55, "spin_orbit_coupling_included": true, "bare_ionisation_energy_eV": 3.99, "bare_electron_affinity_eV": 2.92}, "film": {"formula": "ZrH2", "space_group": "I4/mmm", "lattice_lengths_A": [3.508, 3.508, 4.443], "face": "(101)", "cells_in_the_ending": 1, "outer_planes_before_relaxing": "H, Zr at 0.7 Å, H at 1.4 Å, H at 2.8 Å", "on_the_relaxed_bare_face": "each element's outermost atom lies at a depth of 0.0 Å for H and 0.9 Å for Zr", "note": "The lattice lengths are the unstrained crystal's, and the bare levels the strained film's.", "bare_work_function_eV": 3.79}, "fit": "6 cells of ZrH₂(101) on 5 of YN(100), with [010] along [011], in 59.7 Å² and 172 atoms; the film is strained by +1.7% and −1.5% in the plane and +0.1% along its normal", "values": {"electron_barrier_eV": -0.27, "hole_barrier_eV": 1.33, "work_of_separation_J_per_m2": 1.08, "shortest_distance_across_A": 2.23, "interface_dipole_eV": 1.14}, "standard_errors": {"electron_barrier_eV": 0.27, "hole_barrier_eV": 0.27, "interface_dipole_eV": 0.27}, "definitions": {"electron_barrier_eV": "The substrate's conduction edge less the Fermi level.", "hole_barrier_eV": "The Fermi level less the substrate's valence edge.", "work_of_separation_J_per_m2": "The energy to part the interface into two relaxed slabs, with the film still strained.", "shortest_distance_across_A": "The shortest distance between an atom of the substrate and one of the film.", "interface_dipole_eV": "How far joining raises the film's levels against the substrate's, from where a common vacuum level puts them.", "standard_errors": "Rough allowances for tied endings, a field in a slab, charge in r²SCAN's bands or a semimetal's gap on the k-mesh. They aren't statistical, and leave out the method's own error."}, "search": ["the learned potential PET-MAD, with D3's dispersion, relaxed 32 placings, and has a work of separation of 1.22 J/m² for this one", "YN ends, before relaxing and in one cell of its face, in YN, YN at 2.4 Å", "ZrH₂ ends, before relaxing and in one cell of its face, in H, Zr at 0.7 Å, H at 1.4 Å, H at 2.8 Å"], "other_endings": [], "bonding": "shortest distance across 2.23 Å (Zr–N, the film's atom first); contacts within 1.17 times their covalent radii and 0.7 Å of both atoms' shortest: Zr–N 3.4 per nm² at 2.23–2.31 Å, H–Y 8.4 per nm² at 2.26–2.55 Å", "structure": {"cell_A": [[3.455, 0.0, 0.0], [0.0, 17.277, 0.0], [0.0, 0.0, 48.0]], "symbols": "Y N Y N Y N Y N Y N Y N Y N Y N Y N Y N Y N Y N Y N Y N Y N Y N Y N Y N Y N Y N Y N Y N Y N Y N Y N Y N Y N Y N Y N Y N Y N Y N Y N Y N Y N Y N Y N Y N Y N Y N Y N Y N Y N Y N Y N Y N Y N Y N Y N Y N H Zr H H Zr H H Zr H H Zr H H Zr H H Zr H H Zr H H Zr H H Zr H H Zr H H Zr H H Zr H H Zr H H Zr H H Zr H H Zr H H Zr H H Zr H H Zr H H Zr H H Zr H H Zr H H Zr H H Zr H", "substrate_atoms": 100, "positions_from_the_learned_potential_A": [[1.73, 1.73, 6.96], [3.45, 3.45, 7.0], [0.0, 0.0, 9.34], [1.72, 1.73, 9.32], [1.73, 1.73, 11.79], [3.46, -0.0, 11.79], [3.46, 3.46, 14.24], [1.73, 1.73, 14.24], [1.73, 1.73, 16.68], [-0.0, 3.46, 16.68], [0.0, 0.0, 19.12], [1.73, 1.73, 19.12], [1.73, 1.73, 21.57], [3.46, -0.0, 21.57], [0.0, 0.0, 24.01], [1.73, 1.73, 24.01], [1.72, 1.73, 26.44], [3.44, 3.52, 26.51], [0.05, 0.03, 28.85], [1.66, 1.8, 28.74], [1.73, 5.18, 6.96], [3.45, 6.91, 7.0], [0.0, 3.46, 9.34], [1.72, 5.18, 9.32], [1.73, 5.18, 11.79], [3.46, 3.46, 11.79], [3.46, 6.91, 14.24], [1.73, 5.18, 14.24], [1.73, 5.18, 16.68], [-0.0, 6.91, 16.68], [-0.0, 3.46, 19.12], [1.73, 5.18, 19.12], [1.73, 5.18, 21.57], [3.46, 3.46, 21.57], [-0.0, 3.46, 24.01], [1.73, 5.18, 24.01], [1.73, 5.18, 26.41], [3.45, 6.87, 26.46], [3.4, 3.42, 28.86], [1.8, 5.25, 29.19], [1.73, 8.64, 6.96], [3.45, 10.36, 7.0], [0.0, 6.91, 9.34], [1.72, 8.64, 9.32], [1.73, 8.64, 11.79], [3.46, 6.91, 11.79], [3.46, 10.37, 14.24], [1.73, 8.64, 14.24], [1.73, 8.64, 16.68], [-0.0, 10.37, 16.68], [-0.0, 6.91, 19.12], [1.73, 8.64, 19.12], [1.73, 8.64, 21.57], [3.46, 6.91, 21.57], [-0.0, 6.91, 24.01], [1.73, 8.64, 24.01], [1.72, 8.63, 26.41], [3.45, 10.38, 26.48], [0.03, 6.93, 28.81], [1.64, 8.6, 28.73], [1.73, 12.09, 6.96], [3.45, 13.82, 7.0], [0.0, 10.37, 9.34], [1.72, 12.09, 9.32], [1.73, 12.09, 11.79], [3.46, 10.37, 11.79], [3.46, 13.82, 14.24], [1.73, 12.09, 14.24], [1.73, 12.09, 16.68], [-0.0, 13.82, 16.68], [-0.0, 10.37, 19.12], [1.73, 12.09, 19.12], [1.73, 12.09, 21.57], [3.46, 10.37, 21.57], [-0.0, 10.37, 24.01], [1.73, 12.09, 24.01], [1.74, 12.09, 26.47], [0.01, 13.77, 26.57], [3.43, 10.27, 28.81], [1.78, 12.01, 29.14], [1.73, 15.55, 6.96], [3.45, 17.27, 7.0], [0.0, 13.82, 9.34], [1.72, 15.55, 9.32], [1.73, 15.55, 11.79], [3.46, 13.82, 11.79], [3.46, 17.28, 14.24], [1.73, 15.55, 14.24], [1.73, 15.55, 16.68], [-0.0, 17.28, 16.68], [-0.0, 13.82, 19.12], [1.73, 15.55, 19.12], [1.73, 15.55, 21.57], [3.46, 13.82, 21.57], [-0.0, 13.82, 24.01], [1.73, 15.55, 24.01], [1.75, 15.56, 26.47], [0.01, 0.01, 26.47], [0.02, 13.86, 28.92], [1.75, 15.6, 28.78], [0.35, 5.25, 41.04], [0.35, 3.31, 40.19], [0.34, 7.09, 39.53], [0.33, 3.07, 38.16], [0.33, 6.85, 37.4], [0.33, 4.88, 36.72], [0.34, 6.7, 35.29], [0.34, 4.75, 34.57], [0.36, 2.77, 33.98], [0.35, 4.56, 32.38], [1.98, 5.4, 31.39], [0.32, 6.62, 31.07], [0.35, 11.01, 41.04], [0.35, 9.07, 40.19], [0.34, 12.85, 39.53], [0.33, 8.83, 38.16], [0.33, 12.61, 37.4], [0.33, 10.64, 36.72], [0.31, 12.37, 35.36], [0.33, 10.48, 34.54], [0.36, 8.54, 33.82], [0.37, 10.59, 32.37], [1.88, 11.65, 31.34], [0.16, 12.74, 31.03], [2.07, 8.13, 41.04], [2.07, 6.19, 40.19], [2.07, 9.97, 39.53], [2.06, 5.95, 38.16], [2.06, 9.73, 37.4], [2.06, 7.76, 36.72], [2.06, 9.56, 35.29], [2.07, 7.58, 34.54], [2.07, 5.63, 33.77], [2.21, 7.5, 32.39], [0.6, 8.61, 31.79], [2.3, 9.63, 31.14], [0.35, 16.77, 41.04], [0.35, 14.82, 40.19], [0.34, 1.33, 39.53], [0.33, 14.59, 38.16], [0.33, 1.09, 37.4], [0.33, 16.4, 36.72], [0.35, 0.96, 35.36], [0.34, 16.28, 34.76], [0.31, 14.29, 34.21], [0.31, 16.17, 32.73], [2.04, 16.9, 31.97], [0.31, 0.52, 31.21], [2.07, 13.89, 41.04], [2.07, 11.95, 40.19], [2.07, 15.73, 39.53], [2.06, 11.71, 38.16], [2.06, 15.49, 37.4], [2.06, 13.52, 36.72], [2.06, 15.32, 35.38], [2.03, 13.28, 34.74], [2.05, 11.41, 33.87], [1.95, 13.22, 32.69], [0.21, 14.23, 32.27], [1.97, 14.96, 31.48], [2.07, 2.37, 41.04], [2.07, 0.43, 40.19], [2.07, 4.21, 39.53], [2.06, 0.19, 38.16], [2.06, 3.97, 37.4], [2.06, 2.0, 36.72], [2.07, 3.85, 35.31], [2.08, 1.86, 34.7], [2.07, 17.16, 34.01], [2.22, 1.59, 32.64], [0.53, 2.47, 31.99], [2.26, 3.35, 31.17]], "relaxed_positions_A": [[1.73, 1.73, 6.96], [3.45, 3.45, 7.0], [0.0, 0.0, 9.34], [1.72, 1.73, 9.32], [1.73, 1.73, 11.79], [3.46, 0.0, 11.79], [3.46, 3.46, 14.24], [1.73, 1.73, 14.24], [1.73, 1.73, 16.68], [0.0, 3.46, 16.68], [0.0, 0.0, 19.12], [1.73, 1.73, 19.12], [1.73, 1.73, 21.57], [3.46, 0.0, 21.57], [0.0, 0.0, 24.01], [1.73, 1.73, 24.01], [1.72, 1.73, 26.45], [3.44, 3.5, 26.48], [0.05, 0.01, 28.85], [1.61, 1.78, 28.78], [1.73, 5.18, 6.96], [3.45, 6.91, 7.0], [0.0, 3.46, 9.34], [1.72, 5.18, 9.32], [1.73, 5.18, 11.79], [3.46, 3.46, 11.79], [3.46, 6.91, 14.24], [1.73, 5.18, 14.24], [1.73, 5.18, 16.68], [0.0, 6.91, 16.68], [0.0, 3.46, 19.12], [1.73, 5.18, 19.12], [1.73, 5.18, 21.57], [3.46, 3.46, 21.57], [0.0, 3.46, 24.01], [1.73, 5.18, 24.01], [1.72, 5.17, 26.43], [3.45, 6.88, 26.45], [3.37, 3.43, 28.89], [1.8, 5.24, 29.11], [1.73, 8.64, 6.96], [3.45, 10.36, 7.0], [0.0, 6.91, 9.34], [1.72, 8.64, 9.32], [1.73, 8.64, 11.79], [3.46, 6.91, 11.79], [3.46, 10.37, 14.24], [1.73, 8.64, 14.24], [1.73, 8.64, 16.68], [0.0, 10.37, 16.68], [0.0, 6.91, 19.12], [1.73, 8.64, 19.12], [1.73, 8.64, 21.57], [3.46, 6.91, 21.57], [0.0, 6.91, 24.01], [1.73, 8.64, 24.01], [1.72, 8.63, 26.42], [3.46, 10.37, 26.46], [-0.0, 6.94, 28.81], [1.6, 8.59, 28.76], [1.73, 12.09, 6.96], [3.45, 13.82, 7.0], [0.0, 10.37, 9.34], [1.72, 12.09, 9.32], [1.73, 12.09, 11.79], [3.46, 10.37, 11.79], [3.46, 13.82, 14.24], [1.73, 12.09, 14.24], [1.73, 12.09, 16.68], [0.0, 13.82, 16.68], [0.0, 10.37, 19.12], [1.73, 12.09, 19.12], [1.73, 12.09, 21.57], [3.46, 10.37, 21.57], [0.0, 10.37, 24.01], [1.73, 12.09, 24.01], [1.73, 12.09, 26.48], [-0.0, 13.79, 26.55], [3.43, 10.28, 28.83], [1.8, 11.99, 29.07], [1.73, 15.55, 6.96], [3.45, 17.27, 7.0], [0.0, 13.82, 9.34], [1.72, 15.55, 9.32], [1.73, 15.55, 11.79], [3.46, 13.82, 11.79], [3.46, 17.28, 14.24], [1.73, 15.55, 14.24], [1.73, 15.55, 16.68], [0.0, 17.28, 16.68], [0.0, 13.82, 19.12], [1.73, 15.55, 19.12], [1.73, 15.55, 21.57], [3.46, 13.82, 21.57], [0.0, 13.82, 24.01], [1.73, 15.55, 24.01], [1.73, 15.55, 26.46], [0.0, 0.01, 26.45], [-0.02, 13.88, 28.94], [1.74, 15.61, 28.78], [0.32, 5.35, 41.0], [0.32, 3.41, 40.15], [0.32, 7.19, 39.49], [0.31, 3.18, 38.12], [0.31, 6.96, 37.36], [0.31, 4.99, 36.68], [0.35, 6.75, 35.23], [0.36, 4.78, 34.5], [0.39, 2.79, 33.91], [0.37, 4.55, 32.37], [1.99, 5.37, 31.34], [0.33, 6.59, 31.02], [0.32, 11.11, 41.0], [0.32, 9.17, 40.15], [0.32, 12.95, 39.49], [0.31, 8.94, 38.12], [0.31, 12.72, 37.36], [0.31, 10.75, 36.68], [0.29, 12.41, 35.32], [0.31, 10.52, 34.48], [0.38, 8.57, 33.76], [0.38, 10.57, 32.34], [1.93, 11.61, 31.34], [0.21, 12.67, 30.95], [2.05, 8.23, 41.0], [2.05, 6.29, 40.15], [2.05, 10.07, 39.49], [2.04, 6.06, 38.12], [2.03, 9.84, 37.36], [2.03, 7.87, 36.68], [2.05, 9.6, 35.24], [2.08, 7.62, 34.47], [2.09, 5.66, 33.73], [2.26, 7.49, 32.33], [0.67, 8.59, 31.71], [2.36, 9.59, 31.03], [0.32, 16.87, 41.0], [0.32, 14.93, 40.15], [0.32, 1.43, 39.49], [0.31, 14.7, 38.12], [0.31, 1.2, 37.36], [0.31, 16.51, 36.68], [0.37, 0.99, 35.32], [0.34, 16.29, 34.71], [0.29, 14.29, 34.15], [0.35, 16.14, 32.69], [2.08, 16.87, 31.95], [0.36, 0.51, 31.16], [2.05, 13.99, 41.0], [2.05, 12.05, 40.15], [2.05, 15.83, 39.49], [2.04, 11.82, 38.12], [2.03, 15.6, 37.36], [2.03, 13.63, 36.68], [2.06, 15.34, 35.34], [2.02, 13.3, 34.7], [2.04, 11.43, 33.82], [1.99, 13.22, 32.64], [0.27, 14.21, 32.19], [2.02, 14.95, 31.36], [2.05, 2.47, 41.0], [2.05, 0.53, 40.15], [2.05, 4.31, 39.49], [2.04, 0.3, 38.12], [2.03, 4.08, 37.36], [2.03, 2.11, 36.68], [2.08, 3.89, 35.27], [2.11, 1.89, 34.64], [2.08, 17.17, 33.98], [2.28, 1.59, 32.56], [0.6, 2.48, 31.92], [2.32, 3.33, 31.08]], "largest_force_eV_per_A": 0.036}, "notes_on_the_results": {"warnings": ["The Fermi level has reached r²SCAN's own conduction band, whose carriers hold it back, so the barriers are less sure. The edges are read just behind the relaxed atoms.", "A negative barrier's size isn't reliable, since the edges were corrected after the charge had settled, and the k-mesh misses the band's extremum. It means that there is little or no barrier, and that the other is about the gap."]}, "run_times": ["structure search with the learned potential PET-MAD and D3 (172 atoms): 244 s on 16 vCPUs (AMD EPYC).", "r²SCAN+rVV10 potentials and edges of a bulk crystal in our DFT code (2 atoms): 4 s on 16 vCPUs (AMD EPYC).", "HSE06 band edges of a bulk crystal in our DFT code (2 atoms): 5 s on 16 vCPUs (AMD EPYC).", "r²SCAN+rVV10 relaxation of a slab in our DFT code, 3 runs (72 to 172 atoms): 63 to 487 s each on 16 vCPUs (AMD EPYC).", "r²SCAN+rVV10 single point of a slab in our DFT code, 3 runs (72 to 172 atoms): 39 to 316 s each on 16 vCPUs (AMD EPYC, Intel Xeon)."]}